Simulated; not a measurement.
{"series": "Hf at the grain boundaries of Ru (hcp)", "what_changes": "the boundary", "about": "These values are gathered from the members' own records, and the series may have further members that aren't given here. A pair of members is compared in the methods that have both. The methods disagree on it if two put it in opposite orders, each by more than any stated margin, and it's otherwise too close to tell if one is within that margin. Signs are counted likewise. A percentage is null where the mean size is within the margin. Agreement between methods doesn't show that they're right.", "quantities": [{"quantity": "segregation energy, in eV: the guest's lowest form at the boundary less its lowest in the bulk, so negative where it's bound", "methods_and_checks": ["r²SCAN relaxations, from a learned potential's search, with the other methods as single points on those structures, scaled to their own lattices. They're at 0 K, with one guest in a small periodic cell. In our tests on 14 cases in metals, twice the area moved the lowest segregation energy by 0.04 eV on average (6% of the mean size, and at most 0.20 eV), and the change in the work of separation by 0.05 eV on average (5% of the mean size, and at most 0.39 eV). Harder searches on other potentials found a form over 0.05 eV lower, in the bulk or at the boundary, in none of 40 random cases, and on the faces in 1 of 40. This sort missed its lab check, of segregation energies in metals. Differences between guests' enthalpies in one metal were off by 0.43 eV, or 139% of their measured size. The median of three of our higher-energy boundaries stood for a polycrystal. Ours is the lowest site's energy at 0 K, while a measurement is made hot, and averages over many sites."], "members": [{"member": "(10-11)[1-210] symmetric tilt boundary", "r²SCAN": -0.52, "PBEsol": -0.55, "RPBE": -0.5}, {"member": "(11-22)[1-100] symmetric tilt boundary", "r²SCAN": -0.54, "PBEsol": -0.57, "RPBE": -0.53}, {"member": "(10-12)[1-210] symmetric tilt boundary", "r²SCAN": -0.87, "PBEsol": -0.93, "RPBE": -0.84}, {"member": "(11-21)[1-100] symmetric tilt boundary", "r²SCAN": -0.5, "PBEsol": -0.52, "RPBE": -0.46}, {"member": "Σ7 (21-30)[0001] symmetric tilt boundary", "r²SCAN": -1.93, "PBEsol": -2.04, "RPBE": -1.86}], "agreement": {"margin": 0.05, "all methods": {"on_each_member's_sign": {"agree": 5, "disagree": 0}, "on_each_pair's_order": {"agree": 7, "disagree": 0, "too_close_to_tell": 3}}, "PBEsol against r²SCAN": {"on_each_member's_sign": {"agree": 5, "disagree": 0}, "on_each_pair's_order": {"agree": 7, "disagree": 0, "too_close_to_tell": 3}, "mean_difference": -0.05, "mean_absolute_difference_as_percent_of_the_mean_size": 5.7, "mean_absolute_difference_in_changes_between_members_as_percent_of_their_mean_size": 6.5}, "RPBE against r²SCAN": {"on_each_member's_sign": {"agree": 5, "disagree": 0}, "on_each_pair's_order": {"agree": 7, "disagree": 0, "too_close_to_tell": 3}, "mean_difference": 0.034, "mean_absolute_difference_as_percent_of_the_mean_size": 3.9, "mean_absolute_difference_in_changes_between_members_as_percent_of_their_mean_size": 4.4}}}, {"quantity": "change in the ideal work of separation, in eV for each guest, when the boundary is parted into two free faces, with the guest in its lowest form on or just under either face", "methods_and_checks": ["r²SCAN relaxations, from a learned potential's search, with the other methods as single points on those structures, scaled to their own lattices. They're at 0 K, with one guest in a small periodic cell. In our tests on 14 cases in metals, twice the area moved the lowest segregation energy by 0.04 eV on average (6% of the mean size, and at most 0.20 eV), and the change in the work of separation by 0.05 eV on average (5% of the mean size, and at most 0.39 eV). Harder searches on other potentials found a form over 0.05 eV lower, in the bulk or at the boundary, in none of 40 random cases, and on the faces in 1 of 40. This sort passed its lab check, of the sign of a guest's effect on cohesion in metals. Most of those measurements are loose, and the size of the change is unchecked."], "members": [{"member": "(10-11)[1-210] symmetric tilt boundary", "r²SCAN": -0.65, "PBEsol": -0.78, "RPBE": -0.56}, {"member": "(11-22)[1-100] symmetric tilt boundary", "note": "In r²SCAN, on the faces, the cell without the guest is magnetic, which may be an artefact.", "r²SCAN": -0.57, "PBEsol": -0.74, "RPBE": -0.48}, {"member": "(10-12)[1-210] symmetric tilt boundary", "r²SCAN": -0.24, "PBEsol": -0.31, "RPBE": -0.18}, {"member": "(11-21)[1-100] symmetric tilt boundary", "note": "In r²SCAN, on the faces, the cell without the guest is magnetic, which may be an artefact.", "r²SCAN": -0.92, "PBEsol": -1.16, "RPBE": -0.84}, {"member": "Σ7 (21-30)[0001] symmetric tilt boundary", "note": "In r²SCAN, PBEsol and RPBE, on the faces, the cell without the guest is magnetic, which may be an artefact.", "r²SCAN": 0.34, "PBEsol": 0.15, "RPBE": 0.32}], "agreement": {"margin": 0.05, "all methods": {"on_each_member's_sign": {"agree": 5, "disagree": 0}, "on_each_pair's_order": {"agree": 9, "disagree": 0, "too_close_to_tell": 1}}, "PBEsol against r²SCAN": {"on_each_member's_sign": {"agree": 5, "disagree": 0}, "on_each_pair's_order": {"agree": 9, "disagree": 0, "too_close_to_tell": 1}, "mean_difference": -0.16, "mean_absolute_difference_as_percent_of_the_mean_size": 29.4, "mean_absolute_difference_in_changes_between_members_as_percent_of_their_mean_size": 13.7}, "RPBE against r²SCAN": {"on_each_member's_sign": {"agree": 5, "disagree": 0}, "on_each_pair's_order": {"agree": 10, "disagree": 0}, "mean_difference": 0.06, "mean_absolute_difference_as_percent_of_the_mean_size": 12.5, "mean_absolute_difference_in_changes_between_members_as_percent_of_their_mean_size": 8.5}}}]}